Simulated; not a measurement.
{"material": "P4₂/mnm MgF₂(110) on F-43m NbRuSb(110)", "family": "junctions of semiconductors and insulators", "design": {"substrate": "NbRuSb", "film": "MgF2", "fit": 1}, "method": "One abrupt interface between two stoichiometric slabs in vacuum, at 0 K, with the film strained to the substrate. Indices are on the axes of each space group's standard setting. Each crystal was relaxed beforehand in r²SCAN+rVV10 in VASP. The learned potential PET-MAD ranked its faces and endings, and with D3 chose the arrangement, and but for magnetic metals and some other magnets set the film's thinning and inner displacements and each slab's far face, which DFT holds as they are. r²SCAN+rVV10 in our DFT code (PAW, 480 eV, dipole correction) relaxed up to 6 Å on each side of the interface, and the same atoms of each slab alone, for up to three pairs of endings. The values are those of the pair with the highest work of separation less the cost of its two cuts, which is the potential's less what the bare slabs gain in DFT. Band edges are those of the unstrained bulk crystals in HSE06, plus any spin–orbit shift from r²SCAN in VASP, lined up by the atoms' potentials in each slab's middle, and followed to the interface along any field there.", "check_against_measurements": {"summary": "The valence offsets were compared with published measurements on 103 pairs, whatever face was measured, and the conduction offsets on 40, many of them derived from measured gaps. They were 0.91 and 0.93 eV off (root mean square). Half of the valence offsets were within 0.38 eV, but 19 missed by over 1 eV, and the worst by 3.9 eV. Sorted afterwards, those with a face that is said to be made neutral by a partly filled plane, or with a warning of a field, did no better than predicting no change, and those with a gap of over 6 eV were about 1.2 eV off. The work and the dipole are unchecked. About a fifth of the library was added after this comparison: most of its magnets, ordered alloys and semimetals, every crystal of over 24 atoms, and those with Pr, Nd or a noble gas.", "properties": {"valence offset": {"bar": "missed, with a mean error in a change of 0.92 eV, against a bar of 0.35 and 1.76 for predicting no change", "least_change_taken_as_resolved": "0.95 eV"}, "conduction offset": {"bar": "missed, with a mean error in a change of 0.70 eV, against a bar of 0.35 and 1.42 for predicting no change", "least_change_taken_as_resolved": "0.95 eV"}}}, "known_limit": "Our DFT code often warns that a k-mesh, which is shifted off Γ, lacks the crystal's symmetry. For 107 bulk crystals with that warning, the HSE06 gaps were within 0.1 eV of VASP's. Its effect on the slabs is untested.", "warnings": ["Nothing tests how far the two crystals would react in time, or whether this interface could be grown. Other faces, endings or oxygen contents can give very different values."], "caution": "Some of these results are doubtful; see the notes after them.", "substrate": {"formula": "NbRuSb", "space_group": "F-43m", "lattice_lengths_A": [6.15, 6.15, 6.15], "face": "(110)", "cells_in_the_ending": 1, "outer_planes_before_relaxing": "NbRuSb, NbRuSb at 2.2 Å", "on_the_relaxed_bare_face": "each element's outermost atom lies at a depth of 0.0 Å for Sb, 0.4 Å for Nb and 0.4 Å for Ru", "hse06_gap_eV": 0.99, "r2scan_rvv10_gap_without_spin_orbit_coupling_eV": 0.56, "spin_orbit_coupling_included": true, "bare_ionisation_energy_eV": 4.67, "bare_electron_affinity_eV": 3.68}, "film": {"formula": "MgF2", "space_group": "P4_2/mnm", "lattice_lengths_A": [4.586, 4.586, 3.027], "face": "(110)", "cells_in_the_ending": 1, "outer_planes_before_relaxing": "F, Mg₂F₂ at 1.3 Å, F at 2.6 Å", "on_the_relaxed_bare_face": "each element's outermost atom lies at a depth of 0.0 Å for F and 1.1 Å for Mg", "note": "The lattice lengths are the unstrained crystal's, and the bare levels the strained film's.", "hse06_gap_eV": 9.63, "r2scan_rvv10_gap_without_spin_orbit_coupling_eV": 8.14, "spin_orbit_coupling_included": false, "bare_ionisation_energy_eV": 11.26, "bare_electron_affinity_eV": 1.63}, "fit": "4 cells of MgF₂(110) on 3 of NbRuSb(110), with [001] along [001], in 80.2 Å² and 243 atoms; the film is strained by +1.6% and +0.6% in the plane and −0.4% along its normal", "values": {"valence_offset_eV": -6.48, "conduction_offset_eV": 2.15, "work_of_separation_J_per_m2": 0.55, "shortest_distance_across_A": 2.23, "interface_dipole_eV": 0.1, "alignment": "straddling (type I), with the lower conduction edge in NbRuSb and the higher valence edge in NbRuSb"}, "standard_errors": {}, "definitions": {"valence_offset_eV": "The film's valence edge less the substrate's.", "conduction_offset_eV": "The film's conduction edge less the substrate's.", "work_of_separation_J_per_m2": "The energy to part the interface into two relaxed slabs, with the film still strained.", "shortest_distance_across_A": "The shortest distance between an atom of the substrate and one of the film.", "interface_dipole_eV": "How far joining raises the film's levels against the substrate's, from where a common vacuum level puts them."}, "search": ["the learned potential PET-MAD, with D3's dispersion, relaxed 32 placings, and has a work of separation of 0.72 J/m² for this one", "NbRuSb ends, before relaxing and in one cell of its face, in NbRuSb, NbRuSb at 2.2 Å", "MgF₂ ends, before relaxing and in one cell of its face, in F, Mg₂F₂ at 1.3 Å, F at 2.6 Å"], "other_endings": [], "bonding": "shortest distance across 2.23 Å (F–Nb, the film's atom first); contacts within 1.17 times their covalent radii and 0.7 Å of both atoms' shortest: F–Nb 2.5 per nm² at 2.23 Å", "structure": {"cell_A": [[0.0, 6.15, 0.0], [-13.046, 0.0, 0.0], [0.0, 0.0, 56.0]], "symbols": "Nb Ru Sb Nb Ru Sb Nb Ru Sb Nb Ru Sb Nb Ru Sb Nb Ru Sb Nb Ru Sb Nb Ru Sb Nb Ru Sb Nb Ru Sb Nb Ru Sb Nb Ru Sb Nb Ru Sb Nb Ru Sb Nb Ru Sb Nb Ru Sb Nb Ru Sb Nb Ru Sb Nb Ru Sb Nb Ru Sb Nb Ru Sb Nb Ru Sb Nb Ru Sb Nb Ru Sb Nb Ru Sb Nb Ru Sb Nb Ru Sb Nb Ru Sb Nb Ru Sb Nb Ru Sb Nb Ru Sb Nb Ru Sb Nb Ru Sb F Mg Mg F F F F Mg Mg F F F F Mg Mg F F F F Mg Mg F F F F Mg Mg F F F F Mg Mg F F F F Mg Mg F F F F Mg Mg F F F F Mg Mg F F F F Mg Mg F F F F Mg Mg F F F F Mg Mg F F F F Mg Mg F F F F Mg Mg F F F F Mg Mg F F F F Mg Mg F F F F Mg Mg F F F F Mg Mg F F F F Mg Mg F F F F Mg Mg F F F F Mg Mg F F F F Mg Mg F F F F Mg Mg F F F F Mg Mg F F F", "substrate_atoms": 99, "positions_from_the_learned_potential_A": [[-4.35, 0.06, 6.96], [-6.52, 1.54, 6.98], [-8.7, 3.19, 6.67], [-6.52, 3.06, 8.93], [-4.35, 4.67, 8.99], [-6.52, 6.14, 9.05], [-8.7, 0.01, 11.19], [-6.52, 1.54, 11.19], [-4.35, 3.08, 11.14], [-6.52, 3.07, 13.34], [-8.7, 4.61, 13.34], [-6.52, 0.0, 13.34], [-8.7, 0.0, 15.51], [-6.52, 1.54, 15.51], [-8.7, 3.07, 15.51], [-6.52, 3.07, 17.68], [-8.7, 4.61, 17.68], [-6.52, 0.0, 17.68], [-8.7, 0.0, 19.86], [-6.52, 1.54, 19.86], [-8.7, 3.07, 19.86], [-6.52, 3.07, 22.03], [-8.7, 4.61, 22.03], [-6.52, 0.0, 22.03], [-8.7, 0.02, 24.2], [-6.53, 1.54, 24.2], [-8.7, 3.1, 24.23], [-6.54, 3.07, 26.43], [-8.7, 4.71, 26.38], [-6.48, 0.02, 26.37], [-8.7, 0.22, 28.35], [-6.52, 1.58, 28.43], [-8.7, 3.33, 28.73], [-0.0, 0.06, 6.96], [-2.17, 1.54, 6.98], [-4.35, 3.19, 6.67], [-2.17, 3.06, 8.93], [-13.05, 4.67, 8.99], [-2.17, 6.14, 9.05], [-4.35, 0.01, 11.19], [-2.18, 1.54, 11.19], [-0.0, 3.08, 11.14], [-2.17, 3.07, 13.34], [-4.35, 4.61, 13.34], [-2.17, 0.0, 13.34], [-4.35, 0.0, 15.51], [-2.17, 1.54, 15.51], [-4.35, 3.07, 15.51], [-2.17, 3.07, 17.68], [-4.35, 4.61, 17.68], [-2.17, 0.0, 17.68], [-4.35, 0.0, 19.86], [-2.17, 1.54, 19.86], [-4.35, 3.07, 19.86], [-2.17, 3.07, 22.03], [-4.35, 4.61, 22.03], [-2.17, 0.0, 22.03], [-4.36, 6.14, 24.19], [-2.17, 1.54, 24.19], [-4.37, 3.06, 24.19], [-2.17, 3.03, 26.31], [-4.34, 4.61, 26.34], [-2.17, 6.09, 26.32], [-4.33, 6.05, 28.54], [-2.17, 1.2, 28.52], [-4.16, 3.01, 28.47], [-8.7, 0.06, 6.96], [-10.87, 1.54, 6.98], [-0.0, 3.19, 6.67], [-10.87, 3.06, 8.93], [-8.7, 4.67, 8.99], [-10.87, 6.14, 9.05], [-13.05, 0.01, 11.19], [-10.87, 1.54, 11.19], [-8.7, 3.08, 11.14], [-10.87, 3.07, 13.34], [0.0, 4.61, 13.34], [-10.87, 0.0, 13.34], [0.0, 0.0, 15.51], [-10.87, 1.54, 15.51], [0.0, 3.07, 15.51], [-10.87, 3.07, 17.68], [0.0, 4.61, 17.68], [-10.87, 0.0, 17.68], [0.0, 0.0, 19.86], [-10.87, 1.54, 19.86], [0.0, 3.07, 19.86], [-10.87, 3.07, 22.03], [0.0, 4.61, 22.03], [-10.87, 0.0, 22.03], [-13.04, 6.14, 24.19], [-10.86, 1.54, 24.2], [-13.03, 3.06, 24.19], [-10.85, 3.08, 26.43], [-0.01, 4.61, 26.34], [-10.92, 0.02, 26.37], [-0.02, 6.05, 28.54], [-10.86, 1.58, 28.44], [-0.18, 3.01, 28.47], [-8.69, 5.45, 49.33], [-5.43, 5.45, 47.94], [-8.69, 0.84, 48.19], [-6.65, 0.83, 48.15], [-4.2, 0.83, 48.15], [-8.69, 5.45, 46.8], [-5.43, 5.45, 46.04], [-8.69, 5.45, 44.83], [-5.42, 0.83, 44.75], [-3.45, 0.83, 44.79], [-7.39, 0.83, 44.79], [-5.43, 5.45, 43.51], [-8.69, 5.45, 42.82], [-5.43, 5.45, 41.55], [-8.69, 0.83, 41.55], [-6.71, 0.84, 41.55], [-4.14, 0.83, 41.55], [-8.69, 5.45, 40.28], [-5.43, 5.45, 39.59], [-8.69, 5.45, 38.32], [-5.43, 0.83, 38.32], [-3.45, 0.84, 38.32], [-7.4, 0.83, 38.32], [-5.43, 5.45, 37.05], [-8.69, 5.45, 36.36], [-5.43, 5.44, 35.1], [-8.69, 0.83, 35.12], [-6.71, 0.83, 35.04], [-4.14, 0.83, 35.05], [-8.69, 5.44, 33.83], [-5.44, 5.42, 33.08], [-8.69, 5.4, 31.91], [-5.44, 0.85, 31.93], [-3.45, 0.88, 31.87], [-7.44, 0.76, 31.8], [-5.23, 5.57, 30.5], [-2.16, 5.45, 49.33], [-11.95, 5.45, 47.94], [-2.17, 0.84, 48.19], [-0.13, 0.83, 48.15], [-10.72, 0.83, 48.15], [-2.17, 5.45, 46.8], [-11.95, 5.45, 46.04], [-2.16, 5.45, 44.83], [-11.95, 0.83, 44.75], [-9.98, 0.83, 44.79], [-0.87, 0.83, 44.79], [-11.95, 5.45, 43.51], [-2.17, 5.45, 42.82], [-11.95, 5.45, 41.55], [-2.16, 0.83, 41.55], [-0.19, 0.84, 41.55], [-10.66, 0.83, 41.55], [-2.16, 5.45, 40.28], [-11.95, 5.45, 39.59], [-2.16, 5.45, 38.32], [-11.95, 0.83, 38.32], [-9.97, 0.84, 38.32], [-0.88, 0.83, 38.32], [-11.95, 5.45, 37.05], [-2.17, 5.45, 36.36], [-11.95, 5.44, 35.1], [-2.17, 0.83, 35.09], [-0.19, 0.83, 35.04], [-10.67, 0.83, 35.04], [-2.17, 5.44, 33.77], [-11.94, 5.42, 33.08], [-2.16, 5.5, 31.79], [-11.93, 0.85, 31.92], [-9.93, 0.76, 31.78], [-0.88, 0.88, 31.88], [-12.16, 5.57, 30.5], [-8.69, 2.37, 49.33], [-5.43, 2.37, 47.94], [-8.69, 3.91, 48.19], [-6.65, 3.91, 48.15], [-4.2, 3.91, 48.15], [-8.69, 2.37, 46.8], [-5.43, 2.37, 46.04], [-8.69, 2.37, 44.83], [-5.42, 3.91, 44.75], [-3.45, 3.91, 44.79], [-7.39, 3.91, 44.79], [-5.43, 2.37, 43.51], [-8.69, 2.37, 42.82], [-5.43, 2.37, 41.55], [-8.69, 3.91, 41.55], [-6.71, 3.91, 41.55], [-4.14, 3.91, 41.55], [-8.69, 2.37, 40.28], [-5.43, 2.37, 39.59], [-8.69, 2.37, 38.32], [-5.43, 3.91, 38.32], [-3.45, 3.91, 38.32], [-7.4, 3.91, 38.32], [-5.43, 2.37, 37.05], [-8.69, 2.37, 36.36], [-5.42, 2.38, 35.11], [-8.69, 3.9, 35.12], [-6.72, 3.91, 35.07], [-4.14, 3.92, 35.07], [-8.69, 2.36, 33.79], [-5.4, 2.41, 33.14], [-8.69, 2.35, 31.85], [-5.42, 3.9, 31.79], [-3.43, 3.93, 31.72], [-7.41, 3.92, 31.84], [-5.71, 2.29, 30.7], [-2.16, 2.37, 49.33], [-11.95, 2.37, 47.94], [-2.17, 3.91, 48.19], [-0.13, 3.91, 48.15], [-10.72, 3.91, 48.15], [-2.17, 2.37, 46.8], [-11.95, 2.37, 46.04], [-2.16, 2.37, 44.83], [-11.95, 3.91, 44.75], [-9.98, 3.91, 44.79], [-0.87, 3.91, 44.79], [-11.95, 2.37, 43.51], [-2.17, 2.37, 42.82], [-11.95, 2.37, 41.55], [-2.16, 3.91, 41.55], [-0.19, 3.91, 41.55], [-10.66, 3.91, 41.55], [-2.16, 2.37, 40.28], [-11.95, 2.37, 39.59], [-2.16, 2.37, 38.32], [-11.95, 3.91, 38.32], [-9.97, 3.91, 38.32], [-0.88, 3.91, 38.32], [-11.95, 2.37, 37.05], [-2.17, 2.37, 36.36], [-11.96, 2.38, 35.11], [-2.17, 3.92, 35.1], [-0.19, 3.92, 35.07], [-10.66, 3.91, 35.07], [-2.17, 2.4, 33.79], [-11.97, 2.4, 33.14], [-2.16, 2.39, 31.84], [-11.95, 3.9, 31.79], [-9.96, 3.92, 31.83], [-0.9, 3.93, 31.73], [-11.67, 2.29, 30.69]], "relaxed_positions_A": [[-4.35, 0.06, 6.96], [-6.52, 1.54, 6.98], [-8.7, 3.19, 6.67], [-6.52, 3.06, 8.93], [-4.35, 4.67, 8.99], [-6.52, 6.14, 9.05], [-8.7, 0.01, 11.19], [-6.52, 1.54, 11.19], [-4.35, 3.08, 11.14], [-6.52, 3.07, 13.34], [-8.7, 4.61, 13.34], [-6.52, 0.0, 13.34], [-8.7, 0.0, 15.51], [-6.52, 1.54, 15.51], [-8.7, 3.07, 15.51], [-6.52, 3.07, 17.68], [-8.7, 4.61, 17.68], [-6.52, 0.0, 17.68], [-8.7, 0.0, 19.86], [-6.52, 1.54, 19.86], [-8.7, 3.07, 19.86], [-6.52, 3.07, 22.03], [-8.7, 4.61, 22.03], [-6.52, 0.0, 22.03], [-8.7, 0.02, 24.2], [-6.53, 1.54, 24.2], [-8.7, 3.1, 24.22], [-6.55, 3.07, 26.44], [-8.7, 4.7, 26.38], [-6.48, 0.01, 26.37], [-8.7, 0.19, 28.36], [-6.56, 1.57, 28.47], [-8.7, 3.34, 28.73], [0.0, 0.06, 6.96], [-2.17, 1.54, 6.98], [-4.35, 3.19, 6.67], [-2.17, 3.06, 8.93], [-13.05, 4.67, 8.99], [-2.17, 6.14, 9.05], [-4.35, 0.01, 11.19], [-2.18, 1.54, 11.19], [0.0, 3.08, 11.14], [-2.17, 3.07, 13.34], [-4.35, 4.61, 13.34], [-2.17, 0.0, 13.34], [-4.35, 0.0, 15.51], [-2.17, 1.54, 15.51], [-4.35, 3.07, 15.51], [-2.17, 3.07, 17.68], [-4.35, 4.61, 17.68], [-2.17, 0.0, 17.68], [-4.35, 0.0, 19.86], [-2.17, 1.54, 19.86], [-4.35, 3.07, 19.86], [-2.17, 3.07, 22.03], [-4.35, 4.61, 22.03], [-2.17, 0.0, 22.03], [-4.35, 6.15, 24.19], [-2.17, 1.53, 24.2], [-4.36, 3.06, 24.2], [-2.17, 3.02, 26.35], [-4.35, 4.62, 26.36], [-2.17, 6.09, 26.33], [-4.36, 6.02, 28.56], [-2.17, 1.25, 28.53], [-4.18, 3.01, 28.47], [-8.7, 0.06, 6.96], [-10.87, 1.54, 6.98], [-0.0, 3.19, 6.67], [-10.87, 3.06, 8.93], [-8.7, 4.67, 8.99], [-10.87, 6.14, 9.05], [-13.05, 0.01, 11.19], [-10.87, 1.54, 11.19], [-8.7, 3.08, 11.14], [-10.87, 3.07, 13.34], [0.0, 4.61, 13.34], [-10.87, 0.0, 13.34], [0.0, 0.0, 15.51], [-10.87, 1.54, 15.51], [0.0, 3.07, 15.51], [-10.87, 3.07, 17.68], [0.0, 4.61, 17.68], [-10.87, 0.0, 17.68], [0.0, 0.0, 19.86], [-10.87, 1.54, 19.86], [0.0, 3.07, 19.86], [-10.87, 3.07, 22.03], [0.0, 4.61, 22.03], [-10.87, 0.0, 22.03], [-13.04, 6.15, 24.19], [-10.86, 1.54, 24.2], [-13.03, 3.06, 24.2], [-10.84, 3.08, 26.44], [-0.0, 4.62, 26.36], [-10.92, 0.01, 26.37], [0.01, 6.02, 28.56], [-10.84, 1.57, 28.47], [-0.17, 3.01, 28.47], [-8.69, 5.43, 49.36], [-5.43, 5.43, 47.97], [-8.69, 0.82, 48.22], [-6.65, 0.82, 48.18], [-4.2, 0.82, 48.18], [-8.69, 5.43, 46.82], [-5.43, 5.43, 46.06], [-8.69, 5.43, 44.86], [-5.43, 0.82, 44.78], [-3.45, 0.82, 44.82], [-7.4, 0.82, 44.82], [-5.43, 5.43, 43.54], [-8.69, 5.43, 42.85], [-5.43, 5.43, 41.58], [-8.69, 0.82, 41.58], [-6.71, 0.82, 41.58], [-4.14, 0.82, 41.58], [-8.69, 5.43, 40.31], [-5.43, 5.43, 39.62], [-8.69, 5.43, 38.35], [-5.43, 0.82, 38.35], [-3.45, 0.82, 38.35], [-7.4, 0.82, 38.35], [-5.43, 5.43, 37.08], [-8.69, 5.43, 36.39], [-5.43, 5.42, 35.1], [-8.69, 0.82, 35.12], [-6.71, 0.82, 35.09], [-4.14, 0.81, 35.1], [-8.69, 5.42, 33.87], [-5.44, 5.39, 33.12], [-8.69, 5.37, 31.94], [-5.44, 0.82, 31.94], [-3.45, 0.85, 31.91], [-7.45, 0.74, 31.86], [-5.24, 5.54, 30.54], [-2.16, 5.43, 49.36], [-11.95, 5.43, 47.97], [-2.17, 0.82, 48.22], [-0.13, 0.82, 48.18], [-10.72, 0.82, 48.18], [-2.17, 5.43, 46.82], [-11.95, 5.43, 46.06], [-2.16, 5.43, 44.86], [-11.95, 0.82, 44.78], [-9.98, 0.82, 44.82], [-0.87, 0.82, 44.82], [-11.95, 5.43, 43.54], [-2.17, 5.43, 42.85], [-11.95, 5.43, 41.58], [-2.17, 0.82, 41.58], [-0.19, 0.82, 41.58], [-10.66, 0.82, 41.58], [-2.17, 5.43, 40.31], [-11.95, 5.43, 39.62], [-2.17, 5.43, 38.35], [-11.95, 0.82, 38.35], [-9.97, 0.82, 38.35], [-0.88, 0.82, 38.35], [-11.95, 5.43, 37.08], [-2.17, 5.43, 36.39], [-11.95, 5.42, 35.1], [-2.17, 0.82, 35.09], [-0.19, 0.81, 35.09], [-10.67, 0.82, 35.09], [-2.17, 5.43, 33.81], [-11.94, 5.39, 33.12], [-2.17, 5.47, 31.82], [-11.94, 0.82, 31.94], [-9.93, 0.74, 31.86], [-0.89, 0.85, 31.91], [-12.14, 5.54, 30.54], [-8.69, 2.36, 49.36], [-5.43, 2.36, 47.97], [-8.69, 3.9, 48.22], [-6.65, 3.89, 48.18], [-4.2, 3.89, 48.18], [-8.69, 2.36, 46.82], [-5.43, 2.36, 46.06], [-8.69, 2.36, 44.86], [-5.43, 3.89, 44.78], [-3.45, 3.89, 44.82], [-7.4, 3.89, 44.82], [-5.43, 2.36, 43.54], [-8.69, 2.36, 42.85], [-5.43, 2.36, 41.58], [-8.69, 3.89, 41.58], [-6.71, 3.9, 41.58], [-4.14, 3.89, 41.58], [-8.69, 2.36, 40.31], [-5.43, 2.36, 39.62], [-8.69, 2.36, 38.35], [-5.43, 3.89, 38.35], [-3.45, 3.9, 38.35], [-7.4, 3.89, 38.35], [-5.43, 2.36, 37.08], [-8.69, 2.36, 36.39], [-5.42, 2.36, 35.12], [-8.69, 3.88, 35.12], [-6.72, 3.89, 35.12], [-4.14, 3.9, 35.13], [-8.69, 2.34, 33.82], [-5.4, 2.39, 33.17], [-8.69, 2.33, 31.86], [-5.43, 3.88, 31.77], [-3.43, 3.91, 31.79], [-7.42, 3.9, 31.9], [-5.74, 2.26, 30.72], [-2.16, 2.36, 49.36], [-11.95, 2.36, 47.97], [-2.17, 3.9, 48.22], [-0.13, 3.89, 48.18], [-10.72, 3.89, 48.18], [-2.17, 2.36, 46.82], [-11.95, 2.36, 46.06], [-2.16, 2.36, 44.86], [-11.95, 3.89, 44.78], [-9.98, 3.89, 44.82], [-0.87, 3.89, 44.82], [-11.95, 2.36, 43.54], [-2.17, 2.36, 42.85], [-11.95, 2.36, 41.58], [-2.17, 3.89, 41.58], [-0.19, 3.9, 41.58], [-10.66, 3.89, 41.58], [-2.17, 2.36, 40.31], [-11.95, 2.36, 39.62], [-2.17, 2.36, 38.35], [-11.95, 3.89, 38.35], [-9.97, 3.9, 38.35], [-0.88, 3.89, 38.35], [-11.95, 2.36, 37.08], [-2.17, 2.36, 36.39], [-11.96, 2.36, 35.12], [-2.17, 3.9, 35.11], [-0.19, 3.9, 35.12], [-10.66, 3.89, 35.13], [-2.17, 2.38, 33.82], [-11.98, 2.39, 33.17], [-2.17, 2.37, 31.83], [-11.95, 3.88, 31.77], [-9.96, 3.9, 31.9], [-0.9, 3.91, 31.8], [-11.65, 2.26, 30.72]], "largest_force_eV_per_A": 0.035}, "notes_on_the_results": {"warnings": ["Alone, the slab of NbRuSb has states deep in its gap, as a face that isn't fully reconstructed does. Its bare levels, the dipole and the work may therefore be far from a real surface's, and so may the line-up where the crystals hardly bond.", "The joined cell has next to no gap in r²SCAN, so the offsets depend on how the states there are filled."]}, "run_times": ["structure search with the learned potential PET-MAD and D3 (243 atoms): 563 s on 16 vCPUs (AMD EPYC).", "r²SCAN+rVV10 potentials and edges of a bulk crystal in our DFT code, 2 runs (3 to 6 atoms): 3 to 7 s each on 16 vCPUs (AMD EPYC, Intel Xeon).", "HSE06 band edges of a bulk crystal in our DFT code, 2 runs (3 to 6 atoms): 5 to 9 s each on 16 vCPUs (AMD EPYC, Intel Xeon).", "r²SCAN+rVV10 relaxation of a slab in our DFT code, 3 runs (99 to 243 atoms): 146 to 1,857 s each on 16 vCPUs (AMD EPYC, Intel Xeon).", "r²SCAN+rVV10 single point of a slab in our DFT code, 3 runs (99 to 243 atoms): 59 to 547 s each on 16 vCPUs (AMD EPYC, Intel Xeon)."]}